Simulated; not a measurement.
{"series": "Paramagnetic defects on a site of Si in α-quartz SiO₂, at the charge +2", "what_changes": "what is there (a small v is a vacancy)", "about": "These values are gathered from the members' own records, and the series may have further members that aren't given here. A pair of members is compared in the methods that have both. The methods disagree on it if two put it in opposite orders, each by more than any stated margin, and it's otherwise too close to tell if one is within that margin. Signs are counted likewise. A percentage is null where the mean size is within the margin. Agreement between methods doesn't show that they're right.", "quantities": [{"quantity": "the principal hyperfine coupling of ¹⁷O, for the shell and along the axis where it's largest in HSE06, in MHz", "methods_and_checks": ["These are calculated by DFT in VASP, in HSE06, a dielectric-dependent PBE0, r²SCAN and PBEsol, all at HSE06's static structure, with no spin–orbit coupling. Even in the hybrids, a small isotropic part can be off by tens of per cent or more for that reason, as each record's tests on radicals show. Each cell has one k-point. For the same spin density a coupling goes as 1/S. Against measured couplings, HSE06's median error in size was 7% for nuclei other than transition-metal guests' own, which passed our check, and 39% for those, which missed it: d³ and d⁵ ions were too small, and the d⁷ and d⁸ ions of Co, Ni and Cu too large."], "members": [{"member": "Cd_Si, S = 2", "note": "another state is close; perhaps not the lowest state", "HSE06": -76.1, "DD-PBE0": -83.0, "r²SCAN": -82.6, "PBEsol": -48.8}, {"member": "Ir_Si, S = 1/2", "note": "the PAW file's error in its metal's a is large", "HSE06": -65.6, "DD-PBE0": -71.4, "r²SCAN": -68.7, "PBEsol": -54.4}, {"member": "Os_Si, S = 1", "note": "another state is close; the PAW file's error in its metal's a is large", "HSE06": -29.7, "DD-PBE0": -34.0, "r²SCAN": -34.8, "PBEsol": -22.6}, {"member": "Re_Si, S = 1/2", "HSE06": -43.3, "DD-PBE0": -46.9, "r²SCAN": -48.8, "PBEsol": -36.4}, {"member": "Tc_Si, S = 1/2", "HSE06": -48.9, "DD-PBE0": -52.9, "r²SCAN": -52.9, "PBEsol": -41.0}], "agreement": {"margin": 1.0, "all methods": {"on_each_member's_sign": {"agree": 5, "disagree": 0}, "on_each_pair's_order": {"agree": 9, "disagree": 1}}, "DD-PBE0 against HSE06": {"on_each_member's_sign": {"agree": 5, "disagree": 0}, "on_each_pair's_order": {"agree": 10, "disagree": 0}, "mean_difference": -4.92, "mean_absolute_difference_as_percent_of_the_mean_size": 9.3, "mean_absolute_difference_in_changes_between_members_as_percent_of_their_mean_size": 7.3}, "r²SCAN against HSE06": {"on_each_member's_sign": {"agree": 5, "disagree": 0}, "on_each_pair's_order": {"agree": 10, "disagree": 0}, "mean_difference": -4.84, "mean_absolute_difference_as_percent_of_the_mean_size": 9.2, "mean_absolute_difference_in_changes_between_members_as_percent_of_their_mean_size": 7.2}, "PBEsol against HSE06": {"on_each_member's_sign": {"agree": 5, "disagree": 0}, "on_each_pair's_order": {"agree": 9, "disagree": 1}, "mean_difference": 12.1, "mean_absolute_difference_as_percent_of_the_mean_size": 22.9, "mean_absolute_difference_in_changes_between_members_as_percent_of_their_mean_size": 39.0}}}, {"quantity": "the principal hyperfine coupling of ²⁹Si, for the shell and along the axis where it's largest in HSE06, in MHz", "methods_and_checks": ["These are calculated by DFT in VASP, in HSE06, a dielectric-dependent PBE0, r²SCAN and PBEsol, all at HSE06's static structure, with no spin–orbit coupling. Even in the hybrids, a small isotropic part can be off by tens of per cent or more for that reason, as each record's tests on radicals show. Each cell has one k-point. For the same spin density a coupling goes as 1/S. Against measured couplings, HSE06's median error in size was 7% for nuclei other than transition-metal guests' own, which passed our check, and 39% for those, which missed it: d³ and d⁵ ions were too small, and the d⁷ and d⁸ ions of Co, Ni and Cu too large."], "members": [{"member": "Cd_Si, S = 2", "note": "another state is close; perhaps not the lowest state", "HSE06": 8.82, "DD-PBE0": 9.07, "r²SCAN": 8.93, "PBEsol": 7.87}, {"member": "Ir_Si, S = 1/2", "note": "the PAW file's error in its metal's a is large", "HSE06": -4.8, "DD-PBE0": -3.73, "r²SCAN": -5.97, "PBEsol": -7.86}, {"member": "Os_Si, S = 1", "note": "another state is close; the PAW file's error in its metal's a is large", "HSE06": -7.56, "DD-PBE0": -6.24, "r²SCAN": -8.45, "PBEsol": -10.4}, {"member": "Re_Si, S = 1/2", "HSE06": -14.2, "DD-PBE0": -13.2, "r²SCAN": -15.0, "PBEsol": -16.3}, {"member": "Tc_Si, S = 1/2", "HSE06": -12.4, "DD-PBE0": -11.1, "r²SCAN": -14.2, "PBEsol": -15.5}], "agreement": {"margin": 1.0, "all methods": {"on_each_member's_sign": {"agree": 5, "disagree": 0}, "on_each_pair's_order": {"agree": 9, "disagree": 0, "too_close_to_tell": 1}}, "DD-PBE0 against HSE06": {"on_each_member's_sign": {"agree": 5, "disagree": 0}, "on_each_pair's_order": {"agree": 10, "disagree": 0}, "mean_difference": 0.988, "mean_absolute_difference_as_percent_of_the_mean_size": 10.3, "mean_absolute_difference_in_changes_between_members_as_percent_of_their_mean_size": 4.5}, "r²SCAN against HSE06": {"on_each_member's_sign": {"agree": 5, "disagree": 0}, "on_each_pair's_order": {"agree": 9, "disagree": 0, "too_close_to_tell": 1}, "mean_difference": -0.91, "mean_absolute_difference_as_percent_of_the_mean_size": 10.0, "mean_absolute_difference_in_changes_between_members_as_percent_of_their_mean_size": 7.8}, "PBEsol against HSE06": {"on_each_member's_sign": {"agree": 5, "disagree": 0}, "on_each_pair's_order": {"agree": 9, "disagree": 0, "too_close_to_tell": 1}, "mean_difference": -2.41, "mean_absolute_difference_as_percent_of_the_mean_size": 25.2, "mean_absolute_difference_in_changes_between_members_as_percent_of_their_mean_size": 9.8}}}]}